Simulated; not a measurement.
{"series": "Pairs of Sn on a site of Si with a defect on a site of Si in silicon, at the charge +1", "what_changes": "the partner", "about": "These values are gathered from the members' own records, and the series may have further members that aren't given here. A pair of members is compared in the methods that have both. The methods disagree on it if two put it in opposite orders, each by more than any stated margin, and it's otherwise too close to tell if one is within that margin. Signs are counted likewise. A percentage is null where the mean size is within the margin. Agreement between methods doesn't show that they're right.", "quantities": [{"quantity": "the relaxation volume with the Fermi level tied to the conduction band's edge, in Å³", "methods_and_checks": ["Plane-wave PAW DFT, from supercells' stresses, with each method on its own lattice. Against measurements, and as a share of their mean size, HSE06 missed the volumes of 12 dopants in Si, Ge, GaAs and diamond by 20% on average, the pressure shifts of 16 levels in Si, Ge, GaAs and InP by 19%, and the traceless dipoles of 6 defects in Si and diamond by 26%, with every clear sign right. Most of those levels' shifts are largely the band's own. No other host was checked, and so no oxide or nitride."], "members": [{"member": "Au on a site of Si", "HSE06": 10.8, "DD-r²SCAN": 10.8, "r²SCAN": 11.0}, {"member": "Ga on a site of Si", "HSE06": 12.5, "DD-r²SCAN": 11.9, "r²SCAN": 11.9}, {"member": "N on a site of Si", "HSE06": -16.6, "DD-r²SCAN": -16.0, "r²SCAN": -15.7}, {"member": "Pt on a site of Si", "HSE06": 7.5, "DD-r²SCAN": 7.6, "r²SCAN": 7.8}, {"member": "S on a site of Si", "HSE06": 7.9, "DD-r²SCAN": 8.3, "r²SCAN": 8.4}, {"member": "Se on a site of Si", "HSE06": 13.3, "DD-r²SCAN": 13.6, "r²SCAN": 13.8}, {"member": "Te on a site of Si", "HSE06": 20.4, "DD-r²SCAN": 20.9, "r²SCAN": 21.1}, {"member": "a vacancy of Si", "HSE06": -13.0, "DD-r²SCAN": -12.4, "r²SCAN": -12.3}], "agreement": {"margin": 0.7, "all methods": {"on_each_member's_sign": {"agree": 8, "disagree": 0}, "on_each_pair's_order": {"agree": 27, "disagree": 0, "too_close_to_tell": 1}}, "DD-r²SCAN against HSE06": {"on_each_member's_sign": {"agree": 8, "disagree": 0}, "on_each_pair's_order": {"agree": 27, "disagree": 0, "too_close_to_tell": 1}, "mean_difference": 0.238, "mean_absolute_difference_as_percent_of_the_mean_size": 3.0, "mean_absolute_difference_in_changes_between_members_as_percent_of_their_mean_size": 3.1}, "r²SCAN against HSE06": {"on_each_member's_sign": {"agree": 8, "disagree": 0}, "on_each_pair's_order": {"agree": 27, "disagree": 0, "too_close_to_tell": 1}, "mean_difference": 0.4, "mean_absolute_difference_as_percent_of_the_mean_size": 4.3, "mean_absolute_difference_in_changes_between_members_as_percent_of_their_mean_size": 3.5}}}]}